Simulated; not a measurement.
{"property": "local vibrational modes of a defect", "host": "wurtzite GaN", "formula": "GaN", "defect": "Be on a site of Ga paired with a vacancy of N", "symbol": "Be_Ga–v_N", "charge": "+2", "space_group_of_the_host": "P6_3mc", "series": ["Local modes of Be on a site of Ga paired with another defect, in wurtzite GaN", "Local modes of Be_Ga–v_N in wurtzite GaN, by charge", "Local modes of Be_Ga–v_N(+2) across hosts"], "method": "Every value is calculated by DFT, and not measured, in the plane-wave PAW program VASP 6.6.1, and is in the meta-GGA r²SCAN unless it's under another method's name. The cell has 72 sites, on the lattice of r²SCAN in our DFT code, with one mean-value k-point, a cutoff of 500 eV and the PAW files Be, Ga_d_GW and N_GW_new. Its charge has a uniform background, and its forces no correction for that. Each run began with a rough one in PBEsol, from neutral atoms, whose mismatch in charge can set off a BRMIX warning there. The form and spin that it starts from were the lowest at this charge in HSE06, in a search of many sites, shapes and spins in our DFT code, on an earlier build, in which this charge is stable for some Fermi levels. That leaves out states whose carrier spreads into the host's bands. Such a search misses a lower form in about 4% of cases. r²SCAN relaxed that start, and moved the light atom (Be#1) by ±0.02 Å along three axes. The other force constants began as the perfect supercell's in r²SCAN, with guessed springs for new bonds. Those that a local mode needs were then calculated, by further moves along it, until at least 95% of it lay along calculated moves. That analysis is by our own code. To compare methods, the screened hybrid HSE06 and the GGAs PBEsol and RPBE were each set to relax the defect in that cell, and to move it there along the highest of those modes, up to three (only the highest of a degenerate set), allowing for a small change in their shape. All keep that one lattice. Each method's own would change its values. There is no dispersion term, spin–orbit coupling, temperature or zero-point expansion of the lattice.", "lab_check": "For modes of heavier atoms, r²SCAN passed a check against 45 measured lines in semiconductors, with none in an oxide. It found no mode for one. Its harmonic values of the rest were 2.0% off on average and 9% at worst, and its changes between defects in one host were 8% off, with the right sign in 269 of the 270 that were over 3%. HSE06 was about 2% off, and PBEsol and RPBE 3 to 4% too low. Over both H and heavier atoms, 45 isotope shifts were 4.6% off. Most of the measured lines were read in abstracts, reviews and tables, and no mode in a gap of the host's bands was among them.", "known_error": "In 95 defects in oxides, nitrides and other crystals with wide gaps, a cell of about twice this size changed local modes by 0.5% on average and 2.6% at most, but for one that relaxed otherwise. A 2×2×2 k-mesh changed those of about 120 defects by 0.2% on average and 3% at most. Harder PAW files at 950 eV changed 115 defects' modes by 0.5% on average and 7% at most. Moving every atom changed three defects' by at most 0.2%. A mode near a band's edge can count as local in one cell and not in another, and one can be missed if it's weakly localised, above all in a gap, or if it lies mostly on a displaced neighbour. Under 1,000 cm⁻¹ HSE06's values, which come from its forces, are now and then rough. ", "definitions": "A local mode here lies outside the perfect crystal's phonon bands (over 1% above their top, or in a gap and 2.5% clear of them), and has at least 30% of its kinetic energy on the light atoms and their neighbours. The defect's other atoms may have modes of their own, which are given apart, and only where they were calculated and lie over 2% above the bands. The point group is that of the atoms within about 3 Å of the defect, to 0.05 Å. Modes that it makes degenerate are given as one, at their mean, since the cell's shape and its k-points can split them, and can lower the point group too. Wavenumbers are harmonic unless they're called anharmonic, and are for each element's commonest isotope. Whether a mode shows in infrared absorption or Raman scattering isn't calculated. A light atom's force constants and own wavenumbers are with every other atom held, along its three principal axes, and aren't lines of a spectrum. Its quartiles are those of the wavenumbers among which its kinetic energy along that axis is shared once all atoms move. Inside the host's bands these are rough, since they rest mostly on the perfect crystal's force constants, and are no sharp lines. A small v is a vacancy.", "structure_in_r²SCAN": {"shape": "One Be lies 0.48 Å from a 4-fold site of Ga, with 3 N at 1.69 to 1.70 Å. A 4-fold site of N is empty, 2.43 Å from the Be.", "point_group": "Cs", "atoms_Å": {"Be#1": "0.000 0.000 0.000", "N#2": "1.093 -1.059 -0.743", "N#3": "-0.372 1.476 -0.743", "N#4": "-0.366 -0.210 1.652"}, "largest_force_left_eV/Å": 0.009}, "electrons_in_r²SCAN": {"net_spin_μB": 0, "least_gap_within_one_spin_at_the_k_point_eV": 2.07, "energies_of_other_net_spins_above_it_unrelaxed_eV": {"2 μB": 2.02}}, "top_of_the_host's_phonon_bands_in_r²SCAN": "742 cm⁻¹, from the force constants of a perfect cell of 156 sites. Those lack the long-range field of the longest longitudinal optical waves, which may lie higher, or in a gap. Without that field a gap among the optical bands can also close, and a mode in it then isn't listed.", "local_modes": [{"r²SCAN_wavenumber_cm⁻¹": 808, "degeneracy": 1, "lies": "9% above the host's phonon bands", "shares_of_its_kinetic_energy": {"Be#1": 0.54, "N#2": 0.14, "N#3": 0.14, "N#4": 0.02}, "moves_for_a_longest_of_1": {"Be#1": "0.50 -0.87 0.01", "N#2": "-0.18 0.34 0.14", "N#3": "-0.20 0.33 -0.14", "N#4": "-0.07 0.14 0.00"}, "changes_of_bonds_with_those_moves": {"Be#1–N#2": -1.25, "Be#1–N#3": 1.27}, "direction_of_Be#1's_move": "90° from the c axis", "by_method_cm⁻¹": {"r²SCAN": 808, "HSE06": 816, "PBEsol": 802, "RPBE": 835}, "methods'_range_as_%_of_their_mean": 4.0}, {"r²SCAN_wavenumber_cm⁻¹": 792, "degeneracy": 1, "lies": "7% above the host's phonon bands", "shares_of_its_kinetic_energy": {"Be#1": 0.48, "N#4": 0.13, "N#2": 0.09, "N#3": 0.08}, "moves_for_a_longest_of_1": {"Be#1": "0.32 0.15 -0.93", "N#2": "-0.13 0.10 0.30", "N#3": "0.01 -0.15 0.29", "N#4": "-0.18 -0.10 0.37"}, "changes_of_bonds_with_those_moves": {"Be#1–N#2": -0.8, "Be#1–N#3": -0.74, "Be#1–N#4": 1.4}, "direction_of_Be#1's_move": "21° from the c axis", "by_method_cm⁻¹": {"r²SCAN": 792, "HSE06": 798, "PBEsol": 786, "RPBE": 818}, "methods'_range_as_%_of_their_mean": 4.0}, {"r²SCAN_wavenumber_cm⁻¹": 472, "degeneracy": 1, "lies": "in the gap between the host's phonon bands, from 342 to 538 cm⁻¹", "shares_of_its_kinetic_energy": {"Be#1": 0.47, "N#3": 0.13, "N#2": 0.12, "N#4": 0.07}, "moves_for_a_longest_of_1": {"Be#1": "0.81 0.49 0.34", "N#2": "0.38 0.13 0.10", "N#3": "0.30 0.28 0.09", "N#4": "0.21 0.13 0.17"}, "direction_of_Be#1's_move": "70° from the c axis", "by_method_cm⁻¹": {"r²SCAN": 472, "HSE06": 472, "PBEsol": 453, "RPBE": 456}, "methods'_range_as_%_of_their_mean": 4.1}, {"r²SCAN_wavenumber_cm⁻¹": 457, "degeneracy": 1, "lies": "in the gap between the host's phonon bands, from 342 to 538 cm⁻¹", "shares_of_its_kinetic_energy": {"N#3": 0.27, "N#2": 0.26, "Be#1": 0.2, "N#4": 0.03}, "moves_for_a_longest_of_1": {"Be#1": "0.52 -0.85 0.07", "N#2": "0.82 -0.42 -0.08", "N#3": "-0.04 -0.92 0.15", "N#4": "0.16 -0.26 0.05"}}, {"r²SCAN_wavenumber_cm⁻¹": 450, "degeneracy": 1, "lies": "in the gap between the host's phonon bands, from 342 to 538 cm⁻¹", "shares_of_its_kinetic_energy": {"N#4": 0.32, "Be#1": 0.22, "N#2": 0.12, "N#3": 0.09}, "moves_for_a_longest_of_1": {"Be#1": "0.22 0.08 -0.97", "N#2": "0.45 -0.07 -0.37", "N#3": "0.14 0.33 -0.36", "N#4": "-0.06 -0.05 -0.97"}, "direction_of_Be#1's_move": "14° from the c axis", "isotopes_in_r²SCAN": [{"change": "¹⁵N in place of ¹⁴N at N#4", "wavenumber_cm⁻¹": 444, "shift_cm⁻¹": -5.3}]}], "light_atoms_in_r²SCAN": [{"atom": "Be#1", "neighbours_Å": {"N#2": 1.693, "N#3": 1.693, "N#4": 1.705}, "principal_axes": [{"axis": "-0.51 0.86 0.03", "force_constant_eV/Å²": 15.8, "own_wavenumber_cm⁻¹": 690, "quartiles_cm⁻¹": [460, 810, 810]}, {"axis": "0.30 0.21 -0.93", "force_constant_eV/Å²": 14.7, "own_wavenumber_cm⁻¹": 667, "quartiles_cm⁻¹": [450, 730, 790]}, {"axis": "0.81 0.47 0.36", "force_constant_eV/Å²": 9.68, "own_wavenumber_cm⁻¹": 540, "quartiles_cm⁻¹": [470, 470, 610]}]}], "bonds_by_method_Å": {"mean from Be#1 to N#2, N#3 and N#4": {"r²SCAN": 1.697, "HSE06": 1.701, "PBEsol": 1.702, "RPBE": 1.686}}, "host_crystal": {"primitive_cell_Å": ["3.1839 0.0000 0.0000", "-1.5920 2.7574 0.0000", "0.0000 0.0000 5.1846"], "supercell_matrices": {"72 sites": [[-2, 1, 1], [2, -1, 1], [3, 3, 1]]}}, "run_times": ["r²SCAN relaxation, force constants and local modes, in VASP, in the small cell (71 atoms): 4,081 s on 16 vCPUs (Intel Xeon).", "HSE06 relaxation and displacements, in VASP, in the small cell (71 atoms): 2,514 s on 32 vCPUs (Intel Xeon).", "PBEsol relaxation and displacements, in VASP, in the small cell (71 atoms): 389 s on 16 vCPUs (AMD EPYC).", "RPBE relaxation and displacements, in VASP, in the small cell (71 atoms): 675 s on 16 vCPUs (AMD EPYC).", "r²SCAN single point at another spin, in VASP, in the small cell (71 atoms): 215 s on 16 vCPUs (AMD EPYC)."]}